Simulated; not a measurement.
{"formula": "Li5GeP3", "space_group": "P2_1/c", "property": "band gap", "method": {"name": "HSE06, without phonons or spin–orbit coupling, but for the values that name the coupling", "program": "dft", "known_error": "In our tests on 150 semiconductors to which it gave 1 to 4 eV, HSE06 missed the measured gap by 0.3 eV on average, and was up to about 1 eV too narrow in ionic ones."}, "notes": ["HSE06's band edges were sought on its k-mesh, at points where the ground state's bands lie at or near their edges, and where its own levels pointed to a narrower gap. So a place that symmetry doesn't fix is usually taken from those bands, and is only rough.", "Coordinates of k are in the reciprocal axes of the conventional cell."], "values": {"band_gap_eV": 1.52, "gap_type": "indirect", "valence_top_at": "Γ", "conduction_bottom_at": "near k = (0.4, 0.41, −0.39)", "least_direct_gap_eV": 1.94, "least_direct_gap_at": "near k = (0.35, 0.36, −0.34)", "band_gap_with_spin_orbit_eV": 1.52}, "structure": {"cell": {"a": 7.312, "b": 6.67, "c": 13.767, "beta": 121.37}, "sites": [["Li", "4e", 0.0072, 0.1618, 0.0817], ["Li", "4e", 0.1109, 0.5157, 0.2654], ["Li", "4e", 0.244, 0.5453, 0.0924], ["Li", "4e", 0.3102, 0.6147, 0.7447], ["Li", "4e", 0.4125, 0.0758, 0.1034], ["Ge", "4e", 0.3372, 0.1561, 0.4083], ["P", "4e", 0.0493, 0.2176, 0.9137], ["P", "4e", 0.3246, 0.7005, 0.9253], ["P", "4e", 0.3631, 0.2326, 0.7572]], "relaxed_in": "r²SCAN", "starting_structure": "a guess, made by putting other elements into another crystal's structure, and relaxing or resizing it with learned potentials"}, "ground_state": {"method": "r²SCAN", "program": "dft", "energy_above_hull_meV_per_atom": 19, "band_gap_eV": 1.16, "magnetic_order": "none"}, "notes_on_the_results": {"notes": ["Spin–orbit coupling doesn't change the gap in r²SCAN on this structure, and so is taken not to change HSE06's.", "The remaining notes are on the crystal's structure and ground state.", "The crystal lies 19 meV per atom above another structure of this formula, one from our own calculations in space group C2/m."]}, "run_times": {"this_property": ["HSE06 single point with band energies (36 atoms, 32 k-points, bands at 7 k-points): 53 s on 32 vCPUs (Intel Xeon).", "r²SCAN+SOC single point with band energies (36 atoms, 18 k-points, with a search for the band edges over many further k-points): 14 s on 16 vCPUs (Intel Xeon).", "Together these used 32 vCPU-minutes.", "Of these, the runs added for a study of the band edges with spin–orbit coupling (methods run: r²SCAN+SOC) used 3.7 vCPU-minutes.", "A calculation may also rest on runs that weren't added for it."]}}